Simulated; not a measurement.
{"material": "P-4m2 Ga₂AsP(001) [zincblende (100)] on I-42d SiO₂(001)", "family": "junctions of semiconductors and insulators", "design": {"substrate": "SiO2 I-42d", "film": "Ga2AsP", "fit": 1}, "method": "One abrupt interface between two stoichiometric slabs in vacuum, at 0 K, with the film strained to the substrate. Indices are on the axes of each space group's standard setting. Each crystal was relaxed beforehand in r²SCAN+rVV10 in VASP. The learned potential PET-MAD ranked its faces and endings, and with D3 chose the arrangement, and but for magnetic metals and some other magnets set the film's thinning and inner displacements and each slab's far face, which DFT holds as they are. r²SCAN+rVV10 in our DFT code (PAW, 480 eV, dipole correction) relaxed up to 6 Å on each side of the interface, and the same atoms of each slab alone, for up to three pairs of endings. The values are those of the pair with the highest work of separation less the cost of its two cuts, which is the potential's less what the bare slabs gain in DFT. A further search with PET-MAD and D3 then tried Ga₂AsP(001) with endings that keep alternate atoms of a plane, as on a chessboard. Its best pair of endings was relaxed in the same way, with its next if that was within 0.5 J/m², unless the potential put them over 1.5 J/m² behind the first search's best. They're ranked against single points of the first search's leading pair on that build, whose relaxed bare substrate they use where they share it. In that ranking the cuts' costs are from the bare slabs' DFT energies. Any lead of under 0.4 J/m² then counts as a tie, as does one against a further pair that rests on the cost of a slab whose two faces are unlike. Band edges are those of the unstrained bulk crystals in HSE06, plus any spin–orbit shift, lined up by the atoms' potentials in each slab's middle, and followed to the interface along any field there. The spin–orbit shifts of Ga₂AsP are from r²SCAN in VASP.", "check_against_measurements": {"summary": "The valence offsets were compared with published measurements on 103 pairs, whatever face was measured, and the conduction offsets on 40, many of them derived from measured gaps. They were 0.91 and 0.93 eV off (root mean square). Half of the valence offsets were within 0.38 eV, but 19 missed by over 1 eV, and the worst by 3.9 eV. Sorted afterwards, those with a face that is said to be made neutral by a partly filled plane, or with a warning of a field, did no better than predicting no change, and those with a gap of over 6 eV were about 1.2 eV off. The work and the dipole are unchecked. About a fifth of the library was added after this comparison: most of its magnets, ordered alloys and semimetals, every crystal of over 24 atoms, and those with Pr, Nd or a noble gas.", "properties": {"valence offset": {"bar": "missed, with a mean error in a change of 0.92 eV, against a bar of 0.35 and 1.76 for predicting no change", "least_change_taken_as_resolved": "0.95 eV"}, "conduction offset": {"bar": "missed, with a mean error in a change of 0.70 eV, against a bar of 0.35 and 1.42 for predicting no change", "least_change_taken_as_resolved": "0.95 eV"}}}, "known_limit": "Our DFT code often warns that a k-mesh, which is shifted off Γ, lacks the crystal's symmetry. For 107 bulk crystals with that warning, the HSE06 gaps were within 0.1 eV of VASP's. Its effect on the slabs is untested.", "warnings": ["Under this face, Ga₂AsP's ordered cell has planes with unlike shares of As and P, where a random alloy's are alike. So its bare levels and the values belong to this ordering and ending, and needn't be the alloy's.", "Ga₂AsP is a small ordered cell, which stands for a crystal whose mixed atoms are usually disordered. Its gap and band edges may differ from a random one's by a few tenths of an eV.", "Nothing tests how far the two crystals would react in time, or whether this interface could be grown. Other faces, endings or oxygen contents can give very different values."], "caution": "Some of these results are doubtful; see the notes after them.", "substrate": {"formula": "SiO2", "space_group": "I-42d", "lattice_lengths_A": [4.886, 4.886, 7.298], "face": "(001)", "cells_in_the_ending": 1, "outer_planes_before_relaxing": "O, Si at 0.9 Å, O₂ at 1.8 Å, Si at 2.7 Å (the cut goes through a plane of O₂, and leaves it partly filled, with O)", "on_the_relaxed_bare_face": "each element's outermost atom lies at a depth of 0.0 Å for O and 1.3 Å for Si", "hse06_gap_eV": 7.83, "r2scan_rvv10_gap_without_spin_orbit_coupling_eV": 6.53, "spin_orbit_coupling_included": false, "bare_ionisation_energy_eV": null, "bare_electron_affinity_eV": null}, "film": {"formula": "Ga2AsP", "space_group": "P-4m2", "lattice_lengths_A": [3.912, 3.912, 5.561], "face": "(001)", "cells_in_the_ending": 2, "outer_planes_before_relaxing": "Ga, P₂ at 1.3 Å, Ga₂ at 2.7 Å", "on_the_relaxed_bare_face": "each element's outermost atom lies at a depth of 0.0 Å for Ga, 0.2 Å for P and 3.1 Å for As", "note": "The lattice lengths are the unstrained crystal's, and the bare levels the strained film's.", "hse06_gap_eV": 1.76, "r2scan_rvv10_gap_without_spin_orbit_coupling_eV": 1.45, "spin_orbit_coupling_included": true, "bare_ionisation_energy_eV": 5.01, "bare_electron_affinity_eV": 3.25}, "fit": "8 cells of Ga₂AsP(001) on 5 of SiO₂(001), with [110] along [120], in 119.3 Å² and 278 atoms; the film is strained by −1.3% and −1.3% in the plane and +1.3% along its normal", "values": {"valence_offset_eV": 4.1, "conduction_offset_eV": -1.96, "work_of_separation_J_per_m2": null, "shortest_distance_across_A": 1.8, "interface_dipole_eV": null, "alignment": "straddling (type I), with the lower conduction edge in Ga₂AsP and the higher valence edge in Ga₂AsP"}, "standard_errors": {"work_of_separation_J_per_m2": null, "valence_offset_eV": 0.57, "conduction_offset_eV": 0.57, "interface_dipole_eV": null, "shortest_distance_across_A": 0.06}, "definitions": {"valence_offset_eV": "The film's valence edge less the substrate's.", "conduction_offset_eV": "The film's conduction edge less the substrate's.", "work_of_separation_J_per_m2": "The energy to part the interface into two relaxed slabs, with the film still strained.", "shortest_distance_across_A": "The shortest distance between an atom of the substrate and one of the film.", "interface_dipole_eV": "How far joining raises the film's levels against the substrate's, from where a common vacuum level puts them.", "standard_errors": "Rough allowances for tied endings, a field in a slab, charge in r²SCAN's bands or a semimetal's gap on the k-mesh. They aren't statistical, and leave out the method's own error."}, "search": ["SiO₂ ends, before relaxing and in one cell of its face, in O, Si at 0.9 Å, O₂ at 1.8 Å, Si at 2.7 Å (the cut goes through a plane of O₂, and leaves it partly filled, with O)", "Ga₂AsP(001) is made neutral by a partly filled outer plane, and ends, before relaxing and in 2 cells of its face, in Ga, P₂ at 1.3 Å, Ga₂ at 2.7 Å", "Ga₂AsP's indices are on its ordered cell's axes, and its (001) is the (100) face of its parent zincblende"], "other_endings": null, "bonding": "shortest distance across 1.80 Å (Ga–O, the film's atom first); contacts within 1.17 times their covalent radii and 0.7 Å of both atoms' shortest: Ga–O 4.2 per nm² at 1.80–2.07 Å, P–Si 3.4 per nm² at 2.27–2.35 Å", "structure": {"cell_A": [[4.886, 9.771, 0.0], [-9.771, 4.886, 0.0], [0.0, 0.0, 53.76]], "symbols": "O Si O O Si O O Si O O Si O O Si O O Si O O Si O O Si O O Si O O Si O O Si O O Si O O Si O O Si O O Si O O Si O O Si O O Si O O Si O O Si O O Si O O Si O O Si O O Si O O Si O O Si O O Si O O Si O O Si O O Si O O Si O O Si O O Si O O Si O O Si O O Si O O Si O O Si O O Si O O Si O O Si O O Si O O Si O O Si O O Si O O Si O O Si O O Si O O Si O O Si O Ga As As Ga Ga P P Ga Ga As As Ga Ga P P Ga Ga As As Ga Ga P P Ga Ga As As Ga Ga P P Ga Ga As As Ga Ga P P Ga Ga As As Ga Ga P P Ga Ga As As Ga Ga P P Ga Ga As As Ga Ga P P Ga Ga As As Ga Ga P P Ga Ga As As Ga Ga P P Ga Ga As As Ga Ga P P Ga Ga As As Ga Ga P P Ga Ga As As Ga Ga P P Ga Ga As As Ga Ga P P Ga Ga As As Ga Ga P P Ga Ga As As Ga Ga P P Ga", "substrate_atoms": 150, "positions_from_the_learned_potential_A": [[-2.71, 8.05, 7.32], [-2.2, 9.16, 8.21], [-0.68, 9.41, 8.62], [-3.1, 5.3, 9.07], [-4.55, 5.08, 9.75], [-0.26, 6.45, 10.36], [-4.33, 8.88, 10.92], [-4.83, 7.49, 11.55], [-3.69, 6.84, 12.49], [-1.26, 7.82, 12.42], [-2.44, 7.33, 13.39], [-2.97, 8.55, 14.3], [-1.92, 6.11, 14.3], [-2.44, 9.77, 15.21], [-1.22, 9.24, 16.12], [-3.66, 5.41, 16.12], [-4.89, 4.89, 17.04], [-0.53, 6.11, 17.95], [-4.36, 8.55, 17.95], [-4.89, 7.33, 18.86], [-3.69, 6.76, 19.76], [-1.23, 7.69, 19.88], [-2.53, 7.27, 20.74], [-3.07, 8.58, 21.54], [-2.32, 6.05, 21.8], [-2.71, 9.75, 22.59], [-1.22, 9.53, 23.13], [-3.53, 4.45, 23.74], [-4.97, 3.67, 24.26], [-3.99, 7.03, 24.29], [-2.71, 12.93, 7.32], [-7.09, 4.27, 8.21], [-5.57, 4.53, 8.62], [-3.1, 10.19, 9.07], [-4.55, 9.97, 9.75], [-0.26, 11.33, 10.36], [-4.33, 13.77, 10.92], [-4.83, 12.38, 11.55], [-3.69, 11.72, 12.49], [-1.26, 12.7, 12.42], [-2.44, 12.21, 13.39], [-2.97, 13.44, 14.3], [-1.92, 10.99, 14.3], [-7.33, 4.89, 15.21], [-6.11, 4.36, 16.12], [-3.66, 10.3, 16.12], [-4.89, 9.77, 17.04], [-0.53, 10.99, 17.95], [-4.36, 13.44, 17.95], [-4.89, 12.21, 18.86], [-3.61, 11.72, 19.69], [-1.13, 12.56, 19.99], [-2.55, 12.29, 20.75], [-3.02, 13.66, 21.47], [-2.6, 11.21, 21.94], [-7.36, 4.98, 22.53], [-6.17, 4.38, 23.46], [-3.77, 9.66, 23.83], [-4.76, 8.45, 24.31], [-5.21, 13.38, 24.51], [-7.59, 8.05, 7.32], [-7.09, 9.16, 8.21], [-5.57, 9.41, 8.62], [-7.98, 5.3, 9.07], [-9.44, 5.08, 9.75], [-5.14, 6.45, 10.36], [0.55, 4.0, 10.92], [0.06, 2.61, 11.55], [-8.57, 6.84, 12.49], [-6.14, 7.82, 12.42], [-7.33, 7.33, 13.39], [-7.86, 8.55, 14.3], [-6.8, 6.11, 14.3], [2.44, 4.89, 15.21], [-6.11, 9.24, 16.12], [-8.55, 5.41, 16.12], [0.0, 0.0, 17.04], [-5.41, 6.11, 17.95], [0.53, 3.66, 17.95], [0.0, 2.44, 18.86], [-8.57, 6.8, 19.81], [-6.12, 7.85, 19.77], [-7.34, 7.35, 20.69], [-7.91, 8.57, 21.59], [-6.77, 6.21, 21.69], [-7.2, 9.68, 22.54], [-6.1, 8.84, 23.44], [-8.54, 5.52, 23.52], [-0.14, 0.28, 24.33], [0.99, 3.41, 24.64], [2.18, 8.05, 7.32], [2.69, 9.16, 8.21], [4.2, 9.41, 8.62], [1.79, 5.3, 9.07], [0.33, 5.08, 9.75], [-5.14, 11.33, 10.36], [0.55, 8.88, 10.92], [0.06, 7.49, 11.55], [1.2, 6.84, 12.49], [3.63, 7.82, 12.42], [2.44, 7.33, 13.39], [1.92, 8.55, 14.3], [2.97, 6.11, 14.3], [2.44, 9.77, 15.21], [3.66, 9.24, 16.12], [1.22, 5.41, 16.12], [-0.0, 4.89, 17.04], [-5.41, 10.99, 17.95], [0.53, 8.55, 17.95], [0.0, 7.33, 18.86], [1.23, 6.96, 19.91], [3.69, 7.83, 19.79], [2.57, 7.26, 20.79], [2.47, 8.39, 21.95], [-6.61, 10.82, 21.55], [2.61, 9.97, 22.2], [-1.45, 0.75, 23.49], [1.41, 5.57, 23.41], [0.26, 4.76, 24.24], [0.83, 9.31, 24.48], [-2.71, 3.16, 7.32], [-2.2, 4.27, 8.21], [-0.68, 4.53, 8.62], [1.79, 10.19, 9.07], [0.33, 9.97, 9.75], [-0.26, 1.56, 10.36], [-4.33, 4.0, 10.92], [-4.83, 2.61, 11.55], [-3.69, 1.95, 12.49], [-1.26, 2.93, 12.42], [-2.44, 2.44, 13.39], [-2.97, 3.66, 14.3], [-1.92, 1.22, 14.3], [-2.44, 4.89, 15.21], [-1.22, 4.36, 16.12], [1.22, 10.3, 16.12], [-0.0, 9.77, 17.04], [-0.53, 1.22, 17.95], [-4.36, 3.66, 17.95], [-0.0, 12.21, 18.86], [-3.59, 1.87, 19.6], [-1.22, 3.14, 19.63], [-2.33, 2.34, 20.45], [-2.83, 3.4, 21.57], [-1.59, 1.0, 20.97], [-2.39, 4.61, 22.5], [-0.99, 4.41, 23.26], [1.1, 10.56, 22.22], [0.13, 10.32, 23.48], [-0.13, 11.85, 24.08], [-3.86, 8.42, 46.44], [-7.02, 5.69, 46.32], [-3.14, 6.26, 46.32], [-1.42, 7.19, 44.78], [-5.08, 5.97, 44.78], [-4.47, 4.14, 43.39], [-0.79, 5.36, 43.39], [-2.63, 4.75, 42.04], [-3.85, 8.42, 42.04], [-6.91, 5.36, 40.59], [-3.24, 6.58, 40.59], [-1.41, 7.2, 39.13], [-5.08, 5.97, 39.13], [-4.46, 4.14, 37.77], [-0.8, 5.36, 37.77], [-2.63, 4.75, 36.41], [-3.85, 8.42, 36.41], [-6.91, 5.36, 34.95], [-3.24, 6.58, 34.95], [-1.41, 7.2, 33.5], [-5.08, 5.97, 33.5], [-4.46, 4.14, 32.14], [-0.8, 5.36, 32.14], [-2.64, 4.81, 30.79], [-3.85, 8.38, 30.76], [-6.92, 5.43, 29.3], [-3.23, 6.56, 29.23], [-1.32, 7.28, 27.86], [-5.17, 6.13, 27.78], [-4.64, 4.23, 26.44], [-0.88, 5.45, 26.15], [-3.14, 5.69, 25.31], [-6.31, 3.53, 46.44], [-4.58, 10.57, 46.32], [-0.7, 11.15, 46.32], [-3.86, 2.31, 44.78], [-2.64, 10.86, 44.78], [-2.03, 9.02, 43.39], [1.65, 10.25, 43.39], [-0.19, 9.64, 42.04], [-6.3, 3.53, 42.04], [-4.46, 10.25, 40.59], [-0.8, 11.47, 40.59], [-3.85, 2.31, 39.13], [-2.63, 10.86, 39.13], [-2.02, 9.03, 37.77], [1.64, 10.25, 37.77], [-0.19, 9.64, 36.41], [-6.3, 3.53, 36.41], [-4.46, 10.25, 34.95], [-0.8, 11.47, 34.95], [-3.85, 2.31, 33.5], [-2.63, 10.86, 33.5], [-2.02, 9.03, 32.14], [1.64, 10.25, 32.14], [-0.18, 9.63, 30.78], [-6.3, 3.57, 30.78], [-4.48, 10.22, 29.37], [-0.83, 11.49, 29.4], [-3.88, 2.36, 27.99], [-2.6, 10.76, 27.93], [-2.04, 8.99, 26.5], [2.05, 10.45, 26.85], [0.15, 9.5, 26.16], [1.02, 5.97, 46.44], [-2.13, 3.24, 46.32], [1.74, 3.82, 46.32], [-6.3, 9.63, 44.78], [-0.19, 3.53, 44.78], [0.41, 1.69, 43.39], [-5.68, 7.81, 43.39], [-7.52, 7.2, 42.04], [1.03, 5.97, 42.04], [-2.02, 2.92, 40.59], [1.64, 4.14, 40.59], [-6.3, 9.64, 39.13], [-0.19, 3.53, 39.13], [0.42, 1.7, 37.77], [-5.69, 7.81, 37.77], [-7.52, 7.2, 36.41], [1.03, 5.97, 36.41], [-2.02, 2.92, 34.95], [1.64, 4.14, 34.95], [-6.3, 9.64, 33.5], [-0.19, 3.53, 33.5], [0.42, 1.7, 32.14], [-5.69, 7.81, 32.14], [-7.56, 7.24, 30.75], [1.03, 5.91, 30.76], [-2.02, 3.01, 29.35], [1.5, 4.09, 29.18], [-6.39, 9.87, 27.94], [-0.42, 3.48, 27.6], [0.2, 1.28, 26.45], [-5.67, 8.11, 26.45], [-7.76, 7.39, 25.82], [-1.42, 1.09, 46.44], [0.31, 8.13, 46.32], [4.19, 8.7, 46.32], [-8.74, 4.75, 44.78], [2.25, 8.41, 44.78], [2.86, 6.58, 43.39], [-3.24, 12.69, 43.39], [-5.08, 12.08, 42.04], [-1.41, 1.09, 42.04], [0.42, 7.81, 40.59], [4.09, 9.03, 40.59], [-8.74, 4.75, 39.13], [2.25, 8.42, 39.13], [2.86, 6.58, 37.77], [-3.24, 12.69, 37.77], [-5.08, 12.08, 36.41], [-1.41, 1.09, 36.41], [0.42, 7.81, 34.95], [4.09, 9.03, 34.95], [-8.74, 4.75, 33.5], [2.25, 8.42, 33.5], [2.86, 6.58, 32.14], [-3.24, 12.69, 32.14], [-5.05, 12.03, 30.83], [-1.4, 1.1, 30.76], [0.47, 7.77, 29.38], [4.17, 8.99, 29.46], [-8.67, 4.51, 27.91], [2.35, 8.45, 28.01], [2.65, 6.63, 26.52], [-2.94, 12.58, 26.55], [-5.07, 12.24, 25.9]], "relaxed_positions_A": [[-2.71, 8.05, 7.32], [-2.2, 9.16, 8.21], [-0.68, 9.41, 8.62], [-3.1, 5.3, 9.07], [-4.55, 5.08, 9.75], [-0.26, 6.45, 10.36], [-4.33, 8.88, 10.92], [-4.83, 7.49, 11.55], [-3.69, 6.84, 12.49], [-1.26, 7.82, 12.42], [-2.44, 7.33, 13.39], [-2.97, 8.55, 14.3], [-1.92, 6.11, 14.3], [-2.44, 9.77, 15.21], [-1.22, 9.24, 16.12], [-3.66, 5.41, 16.12], [-4.89, 4.89, 17.04], [-0.53, 6.11, 17.95], [-4.36, 8.55, 17.95], [-4.89, 7.33, 18.86], [-3.68, 6.76, 19.75], [-1.23, 7.69, 19.87], [-2.53, 7.28, 20.75], [-3.08, 8.59, 21.52], [-2.31, 6.05, 21.8], [-2.71, 9.75, 22.59], [-1.22, 9.53, 23.1], [-3.54, 4.45, 23.71], [-4.96, 3.67, 24.27], [-4.0, 7.02, 24.26], [-2.71, 12.93, 7.32], [-7.09, 4.27, 8.21], [-5.57, 4.53, 8.62], [-3.1, 10.19, 9.07], [-4.55, 9.97, 9.75], [-0.26, 11.33, 10.36], [-4.33, 13.77, 10.92], [-4.83, 12.38, 11.55], [-3.69, 11.72, 12.49], [-1.26, 12.7, 12.42], [-2.44, 12.21, 13.39], [-2.97, 13.44, 14.3], [-1.92, 10.99, 14.3], [-7.33, 4.89, 15.21], [-6.11, 4.36, 16.12], [-3.66, 10.3, 16.12], [-4.89, 9.77, 17.04], [-0.53, 10.99, 17.95], [-4.36, 13.44, 17.95], [-4.89, 12.21, 18.86], [-3.6, 11.73, 19.68], [-1.13, 12.55, 19.99], [-2.55, 12.3, 20.75], [-3.01, 13.68, 21.46], [-2.62, 11.22, 21.94], [-7.36, 4.98, 22.54], [-6.16, 4.36, 23.45], [-3.77, 9.66, 23.83], [-4.76, 8.44, 24.31], [-5.22, 13.39, 24.5], [-7.59, 8.05, 7.32], [-7.09, 9.16, 8.21], [-5.57, 9.41, 8.62], [-7.98, 5.3, 9.07], [-9.44, 5.08, 9.75], [-5.14, 6.45, 10.36], [0.55, 4.0, 10.92], [0.06, 2.61, 11.55], [-8.57, 6.84, 12.49], [-6.14, 7.82, 12.42], [-7.33, 7.33, 13.39], [-7.86, 8.55, 14.3], [-6.8, 6.11, 14.3], [2.44, 4.89, 15.21], [-6.11, 9.24, 16.12], [-8.55, 5.41, 16.12], [0.0, 0.0, 17.04], [-5.41, 6.11, 17.95], [0.53, 3.66, 17.95], [0.0, 2.44, 18.86], [-8.57, 6.8, 19.8], [-6.12, 7.85, 19.77], [-7.35, 7.36, 20.7], [-7.92, 8.58, 21.58], [-6.77, 6.22, 21.7], [-7.21, 9.69, 22.54], [-6.1, 8.85, 23.42], [-8.54, 5.52, 23.52], [-0.15, 0.29, 24.34], [1.02, 3.41, 24.62], [2.18, 8.05, 7.32], [2.69, 9.16, 8.21], [4.2, 9.41, 8.62], [1.79, 5.3, 9.07], [0.33, 5.08, 9.75], [-5.14, 11.33, 10.36], [0.55, 8.88, 10.92], [0.06, 7.49, 11.55], [1.2, 6.84, 12.49], [3.63, 7.82, 12.42], [2.44, 7.33, 13.39], [1.92, 8.55, 14.3], [2.97, 6.11, 14.3], [2.44, 9.77, 15.21], [3.66, 9.24, 16.12], [1.22, 5.41, 16.12], [0.0, 4.89, 17.04], [-5.41, 10.99, 17.95], [0.53, 8.55, 17.95], [0.0, 7.33, 18.86], [1.23, 6.96, 19.9], [3.69, 7.83, 19.78], [2.57, 7.26, 20.79], [2.47, 8.4, 21.94], [-6.61, 10.82, 21.54], [2.61, 9.98, 22.21], [-1.45, 0.78, 23.49], [1.4, 5.58, 23.39], [0.26, 4.75, 24.23], [0.85, 9.27, 24.42], [-2.71, 3.16, 7.32], [-2.2, 4.27, 8.21], [-0.68, 4.53, 8.62], [1.79, 10.19, 9.07], [0.33, 9.97, 9.75], [-0.26, 1.56, 10.36], [-4.33, 4.0, 10.92], [-4.83, 2.61, 11.55], [-3.69, 1.95, 12.49], [-1.26, 2.93, 12.42], [-2.44, 2.44, 13.39], [-2.97, 3.66, 14.3], [-1.92, 1.22, 14.3], [-2.44, 4.89, 15.21], [-1.22, 4.36, 16.12], [1.22, 10.3, 16.12], [0.0, 9.77, 17.04], [-0.53, 1.22, 17.95], [-4.36, 3.66, 17.95], [0.0, 12.21, 18.86], [-3.58, 1.87, 19.58], [-1.22, 3.14, 19.62], [-2.33, 2.34, 20.45], [-2.83, 3.41, 21.56], [-1.59, 1.0, 20.97], [-2.39, 4.61, 22.5], [-0.98, 4.4, 23.24], [1.09, 10.57, 22.2], [0.13, 10.32, 23.46], [-0.12, 11.84, 24.08], [-3.86, 8.41, 46.43], [-7.01, 5.68, 46.32], [-3.14, 6.26, 46.32], [-1.41, 7.19, 44.77], [-5.07, 5.96, 44.77], [-4.47, 4.13, 43.38], [-0.79, 5.36, 43.38], [-2.63, 4.75, 42.04], [-3.85, 8.41, 42.04], [-6.9, 5.36, 40.58], [-3.24, 6.58, 40.58], [-1.41, 7.19, 39.12], [-5.07, 5.97, 39.12], [-4.46, 4.14, 37.76], [-0.8, 5.36, 37.76], [-2.63, 4.75, 36.4], [-3.85, 8.41, 36.4], [-6.9, 5.36, 34.95], [-3.24, 6.58, 34.95], [-1.41, 7.19, 33.49], [-5.07, 5.97, 33.49], [-4.46, 4.14, 32.13], [-0.8, 5.36, 32.13], [-2.64, 4.8, 30.79], [-3.84, 8.38, 30.75], [-6.92, 5.41, 29.29], [-3.22, 6.55, 29.21], [-1.31, 7.28, 27.86], [-5.17, 6.13, 27.78], [-4.6, 4.23, 26.44], [-0.88, 5.45, 26.13], [-3.13, 5.7, 25.31], [-6.3, 3.52, 46.43], [-4.57, 10.57, 46.32], [-0.7, 11.14, 46.32], [-3.85, 2.3, 44.77], [-2.63, 10.85, 44.77], [-2.03, 9.02, 43.38], [1.65, 10.24, 43.38], [-0.19, 9.63, 42.04], [-6.29, 3.52, 42.04], [-4.46, 10.24, 40.58], [-0.8, 11.46, 40.58], [-3.85, 2.3, 39.12], [-2.63, 10.85, 39.12], [-2.02, 9.02, 37.76], [1.65, 10.24, 37.76], [-0.19, 9.63, 36.4], [-6.29, 3.52, 36.4], [-4.46, 10.24, 34.95], [-0.8, 11.46, 34.95], [-3.85, 2.3, 33.49], [-2.63, 10.85, 33.49], [-2.02, 9.02, 32.13], [1.65, 10.24, 32.13], [-0.18, 9.63, 30.79], [-6.3, 3.56, 30.77], [-4.47, 10.21, 29.34], [-0.83, 11.47, 29.38], [-3.87, 2.33, 27.99], [-2.59, 10.75, 27.9], [-2.01, 8.97, 26.46], [2.07, 10.46, 26.8], [0.18, 9.48, 26.11], [1.03, 5.97, 46.43], [-2.13, 3.24, 46.32], [1.75, 3.81, 46.32], [-6.3, 9.63, 44.77], [-0.19, 3.52, 44.77], [0.42, 1.69, 43.38], [-5.67, 7.8, 43.38], [-7.51, 7.19, 42.04], [1.04, 5.97, 42.04], [-2.02, 2.91, 40.58], [1.65, 4.14, 40.58], [-6.29, 9.63, 39.12], [-0.19, 3.52, 39.12], [0.43, 1.69, 37.76], [-5.68, 7.8, 37.76], [-7.51, 7.19, 36.4], [1.04, 5.97, 36.4], [-2.02, 2.91, 34.95], [1.65, 4.14, 34.95], [-6.29, 9.63, 33.49], [-0.19, 3.52, 33.49], [0.43, 1.69, 32.13], [-5.68, 7.8, 32.13], [-7.55, 7.23, 30.75], [1.03, 5.91, 30.76], [-2.02, 2.99, 29.35], [1.51, 4.08, 29.17], [-6.4, 9.88, 27.92], [-0.42, 3.48, 27.61], [0.21, 1.29, 26.44], [-5.68, 8.11, 26.43], [-7.74, 7.36, 25.76], [-1.42, 1.08, 46.43], [0.31, 8.12, 46.32], [4.19, 8.7, 46.32], [-8.74, 4.74, 44.77], [2.25, 8.41, 44.77], [2.86, 6.57, 43.38], [-3.23, 12.69, 43.38], [-5.07, 12.07, 42.04], [-1.41, 1.08, 42.04], [0.43, 7.8, 40.58], [4.09, 9.02, 40.58], [-8.74, 4.75, 39.12], [2.26, 8.41, 39.12], [2.87, 6.58, 37.76], [-3.24, 12.69, 37.76], [-5.07, 12.07, 36.4], [-1.41, 1.08, 36.4], [0.43, 7.8, 34.95], [4.09, 9.02, 34.95], [-8.74, 4.75, 33.49], [2.26, 8.41, 33.49], [2.87, 6.58, 32.13], [-3.24, 12.69, 32.13], [-5.04, 12.02, 30.82], [-1.4, 1.09, 30.76], [0.48, 7.78, 29.38], [4.18, 8.98, 29.44], [-8.67, 4.48, 27.89], [2.36, 8.45, 27.99], [2.63, 6.63, 26.47], [-2.93, 12.56, 26.5], [-5.07, 12.21, 25.86]], "largest_force_eV_per_A": 0.031}, "notes_on_the_results": {"warnings": ["Alone, the slab of SiO₂ has states deep in its gap, as a face that isn't fully reconstructed does. Its bare levels, the dipole and the work may therefore be far from a real surface's, and so may the line-up where the crystals hardly bond.", "Ga₂AsP's bare levels, and so the dipole, are those of its partly filled plane, and may be far from a real surface's. So may the line-up, where the crystals hardly bond.", "The joined cell has rearranged, moving an atom of O in SiO₂ by 2.1 Å, and another search could end elsewhere.", "Alone, the slab of SiO₂ has rearranged, moving an atom of O by 1.7 Å. Its bare levels are that slab's, and the work is measured against it.", "Another arrangement ties with the reported one, so its values could have come first."], "why_null": "Values of other_endings, bare_ionisation_energy_eV, bare_electron_affinity_eV, work_of_separation_J_per_m2 and interface_dipole_eV that aren't known to be sound are left out."}, "run_times": ["structure search with the learned potential PET-MAD and D3 (278 atoms): 1,564 s on 16 vCPUs (AMD EPYC).", "r²SCAN+rVV10 potentials and edges of a bulk crystal in our DFT code, 2 runs (4 to 6 atoms): 6 to 7 s each on 16 vCPUs (AMD EPYC, Intel Xeon).", "HSE06 band edges of a bulk crystal in our DFT code, 2 runs (4 to 6 atoms): 6 to 8 s each on 16 vCPUs (AMD EPYC).", "r²SCAN+rVV10 relaxation of a slab in our DFT code, 5 runs (128 to 278 atoms): 156 to 1,264 s each on 16 vCPUs (AMD EPYC, Intel Xeon).", "r²SCAN+rVV10 single point of a slab in our DFT code, 5 runs (128 to 278 atoms): 70 to 341 s each on 16 vCPUs (AMD EPYC).", "structure search with the learned potential PET-MAD and D3 (278 atoms): 797 s on 16 vCPUs (Intel Xeon).", "r²SCAN+rVV10 single point of a slab in our DFT code, 5 runs (128 to 278 atoms): 149 to 357 s each on 16 vCPUs (AMD EPYC, Intel Xeon).", "r²SCAN+rVV10 single point of a slab in our DFT code, 2 runs (128 to 150 atoms): 64 to 390 s each on 8 vCPUs (AMD EPYC, Intel Xeon).", "potentials and band edges of a bulk crystal in our DFT code, in r²SCAN+rVV10, 2 runs (4 to 6 atoms): 4 to 9 s each on 16 vCPUs (AMD EPYC).", "r²SCAN+rVV10 relaxation of a slab in our DFT code, 2 runs (278 atoms): 1,088 to 3,022 s each on 32 vCPUs (Intel Xeon).", "r²SCAN+rVV10 relaxation of a slab in our DFT code, 2 runs (128 atoms): 139 to 418 s each on 16 vCPUs (AMD EPYC).", "energies of bare slabs, with their faces cut and relaxed, in the learned potential PET-MAD with D3, 2 runs (128 atoms): 23 to 43 s each on 4 vCPUs (AMD EPYC, Intel Xeon).", "HSE06 band edges of SiO₂, at listed points and over the zone, in our DFT code (6 atoms): 9 s on 16 vCPUs (AMD EPYC).", "HSE06 band edges of Ga₂AsP, at listed points and over the zone, in our DFT code (4 atoms): 11 s on 16 vCPUs (Intel Xeon)."]}